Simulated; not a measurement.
{"film": "amorphous In–Ga–Zn oxide (In:Ga:Zn = 1:4:1)", "defect": "an oxygen vacancy", "series": "Oxygen vacancies in amorphous In–Ga–Zn oxide (In:Ga:Zn = 1:4:1), from site to site", "method": "Plane-wave PAW DFT in our DFT code, at the one k-point (¼, ¼, ¼) and at the film's own fixed lattice. r²SCAN found the structures, with the middle of a smooth cutoff at 330 eV in the searches and then at 540 eV. HSE06, DD-PBE0 and HISS are single points at those structures, at 510 eV. DD-PBE0 has 1/ε∞ = 0.294 of exact exchange, by the film's calculated ε∞, and HISS is a double range-separated hybrid. An even number of electrons was relaxed without spin, and then tested for a lower magnetic state in r²SCAN, but in the hybrids only at saddles with a narrow gap. \"HSE06, relaxed\" is no single point, but has each structure converged again in HSE06. At each charge DFT relaxed starting structures about the site, and for a full shell that stayed there a learned potential proposed more. The lowest form at the site was taken, which needn't be the lowest in the cell. Where hops were searched, it then settled, step by step, into any lower minimum that it reaches with its electrons kept, either over less than 0.2 eV or, if that minimum is no hop away, by a way no higher than its lowest hop. Values are for the settled form unless they say otherwise. A vacancy lies at that O site of the perfect film which is left over when all O are matched to those by the least movement, so it can move while trapped electrons stay on some of the same metals. An ionised one often settles at another site, and its main level then includes that move. Annealing, which wasn't done, would let an ionised one find lower sites and the glass close up further about it, and so raise its levels. A hop moves an O or H by over 1.5 Å to another site, or changes what an H is bonded to. It keeps any trapped electrons at every minimum and saddle on its way, and in r²SCAN has a barrier back of at least 0.15 eV. Its barrier is r²SCAN's highest saddle over the start, with no zero-point energy or correction for images. Where it has several, those within 0.1 eV of that one were tested too, and some lower ones, as where its prefactor is large. Its rate adds the waiting time over any of them that lengthens the wait by a quarter or more in some method. An untested one may still be the slowest. A rate is along that one way, and counts no time in any minimum but the start. A hop's end may fall further. A single hop may be undone, so these aren't the activation energies of diffusion. Climbing-image nudged elastic bands (NEBs) ran towards the likeliest neighbouring minima. A saddle was sought at each hump, and any that converged was relaxed down both sides, until saddles, or NEBs with no hump, joined the two ends, or a few rounds had run. The lowest hops found are given, with each sort of end in turn. Rates are from harmonic transition-state theory with quantum modes and no thermal expansion, times Skodje and Truhlar's tunnelling factor for a parabolic barrier. A prefactor is one saddle's rate divided by exp(−barrier/kT), so it includes the zero-point energy, which the barrier leaves out. Every method's rate has r²SCAN's prefactor, in which any other mode within 15 cm⁻¹ of zero counts as 15. The modes are the whole cell's, at the lower cutoff. Structures and charges are r²SCAN's. In, Ga and Zn count as bonded to O within 2.65, 2.35 and 2.5 Å, and to H within 2.45, 2.2 and 2.25. A bond to O is broken or made if it passes that by 0.15 Å on both sides. Coordinates are in Å from the O, the vacant site, the H or the middle of two H.", "film's_making": "The film is modelled by 8 cubic, periodic and stoichiometric cells of 174 atoms, with no surface and no hydrogen of their own. A learned potential cooled each from a melt, at 10 K/ps from 1,900 to 700 K, at no pressure. r²SCAN relaxed the cells to zero pressure, though a cube keeps a shear stress of about 1 GPa, and aged them: it put a vacancy (neutral, and +2) or a proton at each O, or a hydride beside each metal atom, relaxed, undid that and relaxed again, and kept any form that was over 0.04 eV lower with no O–O or metal–metal bond. A wider search can still find lower ones. A sputtered or ALD film isn't made so, and its structure may differ.", "known_errors": "At 34 sites r²SCAN's search was repeated with twice the effort and another seed. Of their 50 lowest barriers, 37 stayed within 0.05 eV. The rest moved by a median of 24%, and three several-fold, mostly as the defect began in another form. At the full cutoff and with opposite finite differences, 12 hops' r²SCAN prefactors moved by 0.08 of a decade (root mean square; 20%), but the harmonic approximation itself wasn't tested. Converged again in cells eight times as large, in r²SCAN at the lower cutoff, 61 barriers moved by 0.10 eV (root mean square; 12% of their mean), and most where the defect rearranges the film widely. Nine more had saddles whose filled level lay over r²SCAN's conduction edge or within 0.3 eV of it, and at least four of those ionised. Even with their electrons kept at the defect, the nine fell by 25% on average (17% in HSE06 at those structures), and two by over 75%. At the same structures, 31 r²SCAN barriers differed in VASP by 0.05 eV (root mean square; 6%). Against the RPA at the same structures, 36 barriers of defects with H were on average 12% lower in r²SCAN, and 7 to 8% in HSE06 and DD-PBE0, while HISS's scattered by 12%. For 24 of bare vacancies, the root mean square difference was 5% in HSE06 and DD-PBE0, 10% in r²SCAN and 14% in HISS. ", "lab_check": "We found no measured barrier or rate that is known to be this defect's, so these values are unchecked. Models of films' anneals and transistors' drift that were built on like calculations have missed their tests against measurements.", "cell": {"atoms": "In12 Ga48 Zn12 O102", "side_Å": 13.08, "film's_density_g/cm³": 5.53}, "site": "cell 6, site 126 (Ga2Zn), an O that was chosen at random, apart from its cell's others", "charges": [{"charge": "+2", "start": {"vacant_O_site_in_the_perfect_film": {"its_metals_(and_how_many_O_each_has)": "Ga at 1.88 Å (5 O), Ga at 1.94 Å (5 O), Zn at 1.97 Å (4 O)", "Bader_charge_e": -1.33, "electron's_potential_energy_over_the_mean_at_O_eV": 0.31}}, "search": "13 relaxations at neighbouring places, 38 NEBs and 44 saddles, after pooling with another search in this cell", "hops": [{"hop": "the vacancy moves", "saddles_on_the_way": 2, "film's_change": {"furthest_move": "O by 1.94 Å", "move_over_0.5_Å": "3 O and 1 Zn", "bonds_broken": "1 Ga–O and 4 Zn–O", "bonds_made": "3 Zn–O"}, "saddle": {"its_unstable_mode_moves_most": "O", "moving_O's_metals": "Ga at 1.76 Å (4 O), Ga at 1.76 Å (4 O)", "atoms_within_3.5_Å_of_the_moving_O_xyz": "O 0.00 0.00 0.00; Ga -1.71 0.39 -0.01; Ga 1.53 -0.74 -0.46; Zn 0.22 1.10 -2.50; O 2.75 0.45 0.27; O -1.82 2.13 -0.57; O -2.34 0.06 1.68; O 1.34 -2.56 -0.34; O 1.97 -0.12 -2.21; O -2.74 -0.80 -1.00; O 0.73 2.63 -1.38; Zn 0.40 1.51 2.87; Ga -1.49 -1.15 2.79; O -0.90 -2.68 2.01; O -0.79 -0.32 -3.36", "imaginary_wavenumber_cm⁻¹": 128}, "end": {"metals_about_the_emptied_site": "Ga3Zn"}, "end_over_the_start_eV": {"r²SCAN": 0.09, "HSE06": 0.09, "DD-PBE0": 0.11, "HISS": 0.08, "HSE06, relaxed": 0.09}, "barrier_eV": {"r²SCAN": 0.41, "HSE06": 0.38, "DD-PBE0": 0.37, "HISS": 0.3, "HSE06, relaxed": 0.38}, "barrier's_range_across_methods": {"eV": 0.11, "percent_of_their_mean": 31}, "zero-point_change_eV": 0.01, "rates": {"100 °C": {"prefactor_THz": 11.0, "log10_of_the_rate_per_second": {"r²SCAN": 7.5, "HSE06": 7.9, "DD-PBE0": 8.0, "HISS": 9.1, "HSE06, relaxed": 8.0}, "range_in_decades": 1.5}, "250 °C": {"prefactor_THz": 13.0, "log10_of_the_rate_per_second": {"r²SCAN": 9.2, "HSE06": 9.4, "DD-PBE0": 9.5, "HISS": 10.3, "HSE06, relaxed": 9.5}, "range_in_decades": 1.1}, "400 °C": {"prefactor_THz": 14.0, "log10_of_the_rate_per_second": {"r²SCAN": 10.1, "HSE06": 10.3, "DD-PBE0": 10.3, "HISS": 10.9, "HSE06, relaxed": 10.3}, "range_in_decades": 0.9}}}, {"hop": "the vacancy moves", "saddles_on_the_way": 4, "at_the_highest": "a rearrangement on the way", "film's_change": {"furthest_move": "O by 2.09 Å", "move_over_0.5_Å": "9 O, 4 Ga, 2 Zn and 1 In", "bonds_broken": "1 In–O, 4 Ga–O and 2 Zn–O", "bonds_made": "1 In–O, 6 Ga–O and 3 Zn–O"}, "saddle": {"its_unstable_mode_moves_most": "O", "moving_O's_metals": "Ga at 1.79 Å (4 O), Zn at 1.94 Å (4 O)", "atoms_within_3.5_Å_of_the_moving_O_xyz": "O 0.00 0.00 0.00; Ga 0.28 -0.75 -1.60; Zn -0.31 1.25 1.45; Ga -2.43 0.37 -1.01; Ga 2.55 -0.20 0.79; O 1.74 1.21 1.82; O -1.32 -0.18 -2.47; O 0.38 -2.55 -1.30; O -1.24 0.23 2.79; O 2.03 -1.98 1.23; O -2.99 0.31 0.72; In 0.11 -3.09 0.75; Ga -2.35 -0.97 1.92; O 1.33 0.04 -2.93; O -0.41 3.17 0.82; O 3.05 -0.93 -0.84; O -1.94 -2.52 1.07", "imaginary_wavenumber_cm⁻¹": 181}, "end": {"metals_about_the_emptied_site": "InGa2"}, "end_over_the_start_eV": {"r²SCAN": 0.66, "HSE06": 0.74, "DD-PBE0": 0.78, "HISS": 0.89}, "barrier_eV": {"r²SCAN": 0.98, "HSE06": 1.11, "DD-PBE0": 1.18, "HISS": 1.33, "HSE06, relaxed": 1.12}, "barrier's_range_across_methods": {"eV": 0.35, "percent_of_their_mean": 30}, "zero-point_change_eV": -0.11, "rates": {"100 °C": {"prefactor_THz": 92.0, "log10_of_the_rate_per_second": {"r²SCAN": 0.7, "HSE06": -1.1, "DD-PBE0": -1.9, "HISS": -4.0, "HSE06, relaxed": -1.2}, "range_in_decades": 4.7}, "250 °C": {"prefactor_THz": 55.0, "log10_of_the_rate_per_second": {"r²SCAN": 4.3, "HSE06": 3.0, "DD-PBE0": 2.4, "HISS": 1.0, "HSE06, relaxed": 3.0}, "range_in_decades": 3.3}, "400 °C": {"prefactor_THz": 44.0, "log10_of_the_rate_per_second": {"r²SCAN": 6.3, "HSE06": 5.3, "DD-PBE0": 4.8, "HISS": 3.7, "HSE06, relaxed": 5.3}, "range_in_decades": 2.6}}, "notes": ["At the end, relaxing in HSE06 led to another structure, with a move of 0.7 Å, so that has no value."]}, {"hop": "the vacancy moves", "saddles_on_the_way": 4, "film's_change": {"furthest_move": "O by 2.16 Å", "move_over_0.5_Å": "9 O, 1 Zn and 5 Ga", "bonds_broken": "2 In–O, 4 Ga–O and 1 Zn–O", "bonds_made": "2 In–O, 6 Ga–O and 2 Zn–O"}, "saddle": {"its_unstable_mode_moves_most": "O", "moving_O's_metals": "Ga at 1.77 Å (4 O), Zn at 1.84 Å (4 O)", "atoms_within_3.5_Å_of_the_moving_O_xyz": "O 0.00 0.00 0.00; Ga -1.65 -0.64 -0.06; Zn 0.62 1.61 -0.63; O -1.36 -2.27 -0.83; O -2.52 0.60 -1.18; In 0.74 -2.63 -1.01; O 2.53 -1.49 -0.68; O 1.05 -2.67 1.13; O 2.34 2.03 0.14; O 2.26 -0.22 2.23; O -2.76 -0.66 1.51; O 2.02 0.91 -2.33; Ga 2.63 -1.72 1.15", "imaginary_wavenumber_cm⁻¹": 69}, "end": {"metals_about_the_emptied_site": "Ga2Zn"}, "end_over_the_start_eV": {"r²SCAN": 1.47, "HSE06": 1.6, "DD-PBE0": 1.64, "HISS": 1.8, "HSE06, relaxed": 1.59}, "barrier_eV": {"r²SCAN": 1.87, "HSE06": 2.04, "DD-PBE0": 2.12, "HISS": 2.31, "HSE06, relaxed": 2.04}, "barrier's_range_across_methods": {"eV": 0.45, "percent_of_their_mean": 22}, "zero-point_change_eV": -0.09, "other_saddles_that_slow_it": [{"over_r²SCAN's_highest_eV": {"r²SCAN": -0.02, "HSE06": -0.05, "DD-PBE0": -0.08, "HISS": -0.11}, "imaginary_wavenumber_cm⁻¹": 82, "zero-point_change_eV": -0.06, "prefactor_THz": {"100 °C": 39.0, "250 °C": 31.0, "400 °C": 29.0}}], "rates": {"100 °C": {"prefactor_THz": 270.0, "log10_of_the_rate_per_second": {"r²SCAN": -11.4, "HSE06": -13.5, "DD-PBE0": -14.4, "HISS": -16.9, "HSE06, relaxed": -13.5}, "range_in_decades": 5.5}, "250 °C": {"prefactor_THz": 190.0, "log10_of_the_rate_per_second": {"r²SCAN": -4.3, "HSE06": -5.9, "DD-PBE0": -6.5, "HISS": -8.2, "HSE06, relaxed": -5.8}, "range_in_decades": 3.8}, "400 °C": {"prefactor_THz": 160.0, "log10_of_the_rate_per_second": {"r²SCAN": -0.4, "HSE06": -1.6, "DD-PBE0": -2.1, "HISS": -3.4, "HSE06, relaxed": -1.6}, "range_in_decades": 2.9}}, "notes": ["Its rates count the other saddle given too, while the barrier and the prefactor beside them are those of r²SCAN's highest alone. A height over it is from single points at both saddles, as the search left them, with spin tested only at a narrow gap. Relaxed HSE06 takes HSE06's."]}]}, {"charge": "0", "start": {"vacant_O_site_in_the_perfect_film": {"its_metals_(and_how_many_O_each_has)": "Ga at 1.88 Å (5 O), Ga at 1.94 Å (5 O), Zn at 1.97 Å (4 O)", "Bader_charge_e": -1.33, "electron's_potential_energy_over_the_mean_at_O_eV": 0.31}, "trapped_electrons": {"of_the_highest_filled_level": "Ga with 4 O has 23% (and gains 0.78 e), Zn with 3 O has 16% (and gains 0.30 e)", "closest_of_those_metals": "Ga–Zn at 2.73 Å, against 3.32 in the perfect film"}}, "search": "14 relaxations at neighbouring places, 12 NEBs and 15 saddles", "ionising": "It can give electrons to the conduction band. In r²SCAN the lowest such way found has its top 0.22 eV over the start. That is only an upper bound, and has no rate, since the band lies well over its true edge at this k-point.", "hops": "None with a converged saddle and its electrons trapped all the way was found within about 3.5 eV, which doesn't show that there is none."}], "note_on_the_runs": "A run of rough relaxations has up to four, with the time of all and the steps of the longest.", "run_times": ["rough r²SCAN relaxations of a search, in our DFT code, 8 runs (173 atoms): 163 to 2,275 s each on 4 vCPUs (AMD EPYC, Intel Xeon).", "rough r²SCAN bands, with their saddles and descents, in our DFT code, 29 runs (173 atoms): 162 to 3,459 s each on 4 vCPUs (AMD EPYC, Intel Xeon).", "a rough r²SCAN saddle and its descents, in our DFT code, 6 runs (173 atoms): 227 to 964 s each on 4 vCPUs (AMD EPYC, AMD EPYC 9755).", "rough r²SCAN bands, with their saddles and descents, in our DFT code, 21 runs (173 atoms): 215 to 1,642 s each on 8 vCPUs (AMD EPYC, AMD EPYC 9755, Intel Xeon).", "r²SCAN saddle search and single point, in our DFT code, 4 runs (173 atoms): 215 to 688 s each on 8 vCPUs (AMD EPYC, Intel Xeon).", "single points in HSE06, DD-PBE0, HISS, with the search for lower states, in our DFT code, 6 runs (173 atoms): 39 to 64 s each on one H100.", "HSE06 saddle search and single point, in our DFT code, 3 runs (173 atoms): 33 to 35 s each on one H100.", "r²SCAN relaxation and single point, in our DFT code, 3 runs (173 atoms): 204 to 216 s each on 8 vCPUs (AMD EPYC).", "HSE06 relaxation and single point, in our DFT code, 3 runs (173 atoms): 24 to 53 s each on one H100.", "the whole cell's rough r²SCAN force constants, by finite differences, in our DFT code, 5 runs (173 atoms): 181 to 204 s each on one H100.", "single points in r²SCAN, HSE06, DD-PBE0, HISS, with the search for lower states, in our DFT code, 2 runs (173 atoms): 44 s each on one H100."]}